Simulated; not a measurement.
{"formula": "Sr9In3N2", "space_group": "P-3m1", "property": "orbital make-up of the electronic states", "method": {"name": "r²SCAN, with Löwdin's projections of the states", "program": "our DFT code", "known_error": "In our tests on 61 crystals, our DFT code and VASP agreed within 0.05 eV on a centre and 1 point on a share nine times in ten, but another choice of orbitals often changes a share by 10 to 60% of itself, and typically moves a centre by 0.1 eV, or by 0.3 for an early metal's d and 0.7 for a metal's p."}, "notes": ["Our DFT code projects the states on free atoms' orbitals, made orthogonal by Löwdin's method, and our own script averages over energy, so counts and shares are approximate.", "A shell's centre is the mean energy of the middle 80% of its filled states, over all its element's atoms, and its marks are the means around their 10% and 90% points. Its count includes its share of the bonds, so a formally empty shell has one too.", "What a shell has below the lowest energy that is counted, as in the 2s bands of N, O and F, is left out, so its count can be short.", "Energies are from the Fermi level, and states are counted down to −12 eV, or −17 for In 5s. A shell may have gaps between its marks, so its centre is a mean and needn't be a level. Weight in a distant band can pull a mark far out, and the centre too.", "Densities of states are of both spins, and are converged to about 5%, except beside narrow peaks and in dips. Those at the Fermi level are averaged over about 0.1 eV, so beside a steep edge they take in its tail.", "The rest of the states lies in shells that aren't named, such as most elements' outer s, or in no orbital, as between the atoms. Most metals' empty p shells aren't projected on, so their neighbours' counts and shares take in part of that weight.", "The empty d shell of Sr is projected on for the shares, and not for the counts.", "The d shell of Sr is wide enough to take in part of the neighbours' states, so its weight at the Fermi level can be too high.", "These states are calculated without spin–orbit coupling, which would split In 5p.", "The remaining notes are on the crystal's structure and ground state.", "r²SCAN can give a metal moments that are too large, or that the real one lacks, and can choose the wrong order."], "caution": "The crystal's structure or ground state is in some doubt; see the notes after the results.", "structure": {"cell": {"a": 7.558, "c": 9.296}, "sites": [["Sr", "3e", 0.5, 0, 0], ["Sr", "6i", 0.176, 0.824, 0.3208], ["In", "1a", 0, 0, 0], ["In", "2d", "1/3", "2/3", 0.6634], ["N", "2d", "1/3", "2/3", 0.1703]], "relaxed_in": "r²SCAN", "starting_structure": "a guess, made by putting other elements into another crystal's structure, and relaxing or resizing it with learned potentials"}, "values": {"filled_shells": {"In 5s": {"electrons_per_atom": 1.7, "centre_eV": -4.92, "lower_mark_eV": -5.5, "upper_mark_eV": -3.5}, "In 5p": {"electrons_per_atom": 3.3, "centre_eV": -0.77, "lower_mark_eV": -1.8, "upper_mark_eV": -0.2}, "N 2p": {"electrons_per_atom": 4.9, "centre_eV": -1.89, "lower_mark_eV": -2.5, "upper_mark_eV": -1.0}}, "states_at_the_fermi_level_per_eV_per_atom": 0.12, "mean_states_per_eV_per_atom_in_ranges_from_the_fermi_level": {"−1.5 to 0 eV": 0.68, "−0.3 to 0 eV": 0.64, "0 to 0.3 eV": 0.45, "0 to 1.5 eV": 0.31}, "shares_at_the_fermi_level_percent": {"In 5p": 46, "Sr 4d": 45, "N 2p": 1, "In 5s": 1, "the rest": 6}, "states_at_the_fermi_level_per_eV_per_atom_of_its_element": {"Sr 4d": 0.086, "In 5s": 0.003, "In 5p": 0.26, "N 2p": 0.012}}, "ground_state": {"method": "r²SCAN", "program": "our DFT code", "energy_above_hull_meV_per_atom": 0, "magnetic_order": "antiferromagnetic"}, "notes_on_the_results": {"notes": ["Within 1.5 eV of the Fermi level the density of states, per eV and atom and averaged over about 0.1 eV, is highest (0.90) at −0.30 eV. It stays above half of that from −1.33 to −0.08 eV. Within 1.5 eV of the Fermi level it is lowest (0.045) at +0.75 eV.", "The remaining notes are on the crystal's structure and ground state.", "In its magnetic order, a distortion strains the crystal by up to 2.6% and shifts atoms by up to 0.09 Å, which is averaged out in the structure that is given."]}, "run_times": {"this_property": ["Our DFT code, r²SCAN single point with density of states, 2 runs (28 atoms, 48 k-points, 315-point k-mesh for the density of states, spin-polarised): 6.8 to 11 min each on 16 vCPUs (AMD EPYC).", "Of these, the runs added for the analysis of the shells (methods run: r²SCAN) used 1.8 vCPU-hours.", "Of these, the runs added for the analysis of the Fermi level (methods run: r²SCAN) used 2.8 vCPU-hours.", "A calculation may also rest on runs that weren't added for it."]}}